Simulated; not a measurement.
{"formula": "Y7Ni5In6Ge3", "space_group": "P-6", "property": "Bader charges", "method": {"name": "r²SCAN, with Bader's analysis of the density", "program": "our DFT code", "known_error": "In our tests on over 100 crystals, our DFT code's and VASP's mean charges of an element differed by 0.01 e in the median, and by about 0.3 e at most, in perchlorates, where our DFT code's match a calculation with all the electrons."}, "notes": ["Sites are numbered by element in the order of the structure's list, and are given only where an element's atoms differ by 0.05 e or more.", "A Bader charge is not an oxidation state: in a salt it's usually smaller, and in an alloy it also counts how the atoms share the space.", "Our own script averages the atoms' charges, and gives any maximum of the density on a bond between two like atoms of a non-metal or metalloid to those atoms.", "Electrons between the atoms, as in an electride, count as an atom's unless the density has a maximum there."], "structure": {"cell": {"a": 11.198, "c": 3.995}, "sites": [["Y", "1a", 0, 0, 0], ["Y", "3j", 0.0766, 0.3745, 0], ["Y", "3j", 0.3768, 0.2881, 0], ["Ni", "1c", "1/3", "2/3", 0], ["Ni", "1e", "2/3", "1/3", 0], ["Ni", "3k", 0.2463, 0.0787, 0.5], ["In", "3k", 0.1581, 0.6403, 0.5], ["In", "3k", 0.5129, 0.1592, 0.5], ["Ge", "3k", 0.0733, 0.844, 0.5]], "relaxed_in": "r²SCAN", "starting_structure": "a guess, made by putting other elements into another crystal's structure, and relaxing or resizing it with learned potentials"}, "values": {"mean_charges_e": {"Y": 1.63, "Ni": -0.96, "In": -0.47, "Ge": -1.26}, "charges_of_unlike_sites_e": {"Y1": 1.73, "Y2": 1.61, "Y3": 1.61, "Ni1": -0.83, "Ni2": -0.88, "Ni3": -1.04}, "mean_basin_volumes_Å3": {"Y": 16.2, "Ni": 18.6, "In": 26.0, "Ge": 23.9}}, "ground_state": {"method": "r²SCAN", "program": "our DFT code", "energy_above_hull_meV_per_atom": 0, "magnetic_order": "none"}, "run_times": {"this_property": ["Our DFT code, r²SCAN single point with Bader charges (21 atoms, 300 k-points): 44 s on 16 vCPUs (AMD EPYC)."]}}